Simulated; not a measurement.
{"property": "segregation of a dopant, solute or vacancy to a planar fault", "host": "Ru", "host_structure": "hcp", "fault": "coherent twin boundary on (1 0 -1 2)", "guest": "interstitial C", "series": ["Interstitials at the coherent twin boundary on (1 0 -1 2) in hcp Ru"], "definition": "A segregation energy is that of the cell with the guest at a site, less that with it at the reference, 6.3 Å from the fault's middle. A negative one means that the fault binds the guest. The crystal is mirrored across the boundary.", "method": "r²SCAN, with plane waves and PAW, in a fixed periodic cell of 264 sites, in which the faults lie 17 Å apart and the guest 10.3 Å from its images. The learned potential PET-MAD, which knows no charge, relaxed 32 starts, in the empty spheres near the fault and far from it. r²SCAN relaxed every atom from 4 starts, among them the potential's lowest forms, keeping each start's symmetry. The plane waves faded out smoothly about a cutoff of 450 eV, with Gaussian smearing of 0.2 eV, and energies are taken to zero width. It was relaxed on 3×3×1 k-points, and its energy is on 6×6×2. The DFT code's search for lower electronic states ran on each final structure, on the coarser mesh, and included magnetic ones. PBEsol and RPBE repeated the main sites as single points on r²SCAN's structures, at 390 and 390 eV. The structures were scaled by 0.996 for PBEsol and 1.011 for RPBE, which brings the pure host to that functional's own volume. There is no spin–orbit coupling, and no vibration or temperature. Neighbours are listed out to 3.22 Å, or to 1.22 times the nearest one's distance if that is more.", "known_errors": "These segregation energies haven't been checked against measurements. Wider or longer cells, or denser k-meshes, moved the energies of ten substitutional solutes in nonmagnetic elemental metals by 0.005 eV (5%) on average, and at most by 0.02. Larger cells weren't tried in compounds. A search with three times the starts and no symmetry changed one of 13 cases drawn at random, none of them an interstitial, by over 0.01 eV. That was Ni in TiN, by 0.06, which can leave its site in several directions. A metal's expansion is an estimate, corrected by the finer mesh's stress and a guessed stiffness, and can differ by 0.05 Å from its relaxed structure's.", "segregation_energy_on_the_lowest_site_found_in_the_fault's_own_layers_eV": {"r2SCAN": -0.854, "PBEsol": -0.865, "RPBE": -0.74}, "agreement": "The methods agree on the sign. They span 0.125, or 15% of their mean size.", "sites": [{"height_ang": 0.0, "segregation_energy_eV": {"r2SCAN": -0.425}, "r2SCAN": {"neighbours_ang": "2 Ru at 1.980, 2 Ru at 2.012, 2 Ru at 2.078", "bader_charge_e": -0.89, "segregation_on_the_coarser_mesh_eV": -0.407}}, {"height_ang": -1.23, "segregation_energy_eV": {"r2SCAN": -0.854, "PBEsol": -0.865, "RPBE": -0.74}, "r2SCAN": {"neighbours_ang": "1 Ru at 1.989, 1 Ru at 2.000, 2 Ru at 2.009, 2 Ru at 2.208, 2 Ru at 3.190", "bader_charge_e": -0.86, "segregation_on_the_coarser_mesh_eV": -0.832}}, {"height_ang": -4.74, "segregation_energy_eV": {"r2SCAN": -0.026}, "r2SCAN": {"neighbours_ang": "5 Ru at 1.997, 1 Ru at 2.033", "bader_charge_e": -0.9, "segregation_on_the_coarser_mesh_eV": -0.015}}, {"height_ang": -6.34, "role": "the reference", "stands_at_eV": 0.0, "r2SCAN": {"neighbours_ang": "2 Ru at 1.998, 4 Ru at 2.003", "bader_charge_e": -0.9}}], "relaxation_volume_at_the_reference_from_the_cell's_pressure_r2SCAN_ang3": 7.8, "clean_fault_r2SCAN": {"energy_mJ_per_m2": 981, "expansion_along_the_normal_ang": 0.09, "volume_for_each_site_ang3": 13.57}, "perfect_crystal_r2SCAN": {"space_group": "P6_3/mmc (194)", "unstrained_cell_to_which_the_indices_refer": {"a_ang": 2.704, "b_ang": 2.704, "c_ang": 4.263, "alpha": 90.0, "beta": 90.0, "gamma": 120.0}, "bulk_modulus_at_fixed_shape_and_sites_GPa": 338}, "structures_r2SCAN": {"about": "The atoms are those nearest the guest, in Å from it, with z along the fault's normal.", "cell_ang": [[8.113, -6.333, 0.0], [8.113, 6.333, 0.0], [0.0, 0.0, 34.85]], "at_a_height_of_-1.23_ang": ["C 0.000 0.000 0.000", "Ru 0.000 -1.986 -0.104", "Ru 0.000 1.839 -0.785", "Ru -1.415 0.001 1.426", "Ru 1.415 0.001 1.426", "Ru -1.362 -0.278 -1.716", "Ru 1.362 -0.278 -1.716", "Ru -1.362 2.604 1.241", "Ru 1.362 2.604 1.241", "Ru 0.000 -1.978 2.612", "Ru -2.723 1.732 -0.724", "Ru 2.723 1.732 -0.724", "Ru -2.724 -1.923 -0.078", "Ru 2.724 -1.923 -0.078", "Ru 0.000 1.722 3.200", "Ru 0.000 1.483 -3.341", "Ru -1.358 -2.874 -2.226", "Ru 1.358 -2.874 -2.226", "Ru 0.000 -1.115 -3.811", "Ru -1.347 -3.763 1.234", "Ru 1.347 -3.763 1.234", "Ru -2.718 -1.937 2.567", "Ru 2.718 -1.937 2.567", "Ru 4.052 -0.017 1.231", "Ru -4.052 -0.017 1.231", "Ru -1.359 3.480 -2.243", "Ru 1.359 3.480 -2.243", "Ru -1.352 -0.292 4.162", "Ru 1.352 -0.292 4.162", "Ru 4.043 -0.288 -1.691"], "at_the_reference": ["C 0.000 0.000 0.000", "Ru 0.000 -1.976 0.293", "Ru 0.000 1.971 -0.334", "Ru -1.442 0.128 1.383", "Ru 1.442 0.128 1.383", "Ru -1.436 -0.135 -1.393", "Ru 1.436 -0.135 -1.393", "Ru 2.738 1.891 -0.290", "Ru -2.738 1.891 -0.290", "Ru 2.739 -1.903 0.252", "Ru -2.739 -1.903 0.252", "Ru 0.000 -1.629 2.934", "Ru 0.000 1.602 -2.962", "Ru -1.359 2.745 1.818", "Ru 1.359 2.745 1.818", "Ru -1.361 -2.746 -1.862", "Ru 1.361 -2.746 -1.862", "Ru 0.000 0.974 3.457", "Ru 0.000 -1.004 -3.460", "Ru -1.349 -3.606 1.810", "Ru 1.349 -3.606 1.810", "Ru 4.051 0.139 1.323", "Ru -4.051 0.139 1.323", "Ru 4.053 -0.143 -1.334", "Ru -4.053 -0.143 -1.334", "Ru -1.348 3.606 -1.851", "Ru 1.348 3.606 -1.851", "Ru 2.706 -1.611 2.888", "Ru -2.706 -1.611 2.888", "Ru 2.706 1.580 -2.919"]}, "run_times": ["r²SCAN relaxation of the perfect crystal, in the DFT code (2 atoms): 19 s on 8 vCPUs (AMD EPYC).", "a search of a boundary's structures on the learned potential PET-MAD (44 atoms): 78 s on 16 vCPUs (AMD EPYC).", "r²SCAN relaxation of a fault, with single points of it and of the perfect crystal, in the DFT code (44 atoms): 1,285 s on 16 vCPUs (AMD EPYC).", "a search of a guest's sites and forms on the learned potential PET-MAD (264 atoms): 192 s on 16 vCPUs (Intel Xeon).", "r²SCAN runs of the wide cell without a guest, in the DFT code, 2 runs (264 atoms): 392 to 813 s each on 16 vCPUs (AMD EPYC).", "r²SCAN relaxation and single point of a guest at one site, in the DFT code, 4 runs (265 atoms): 163 to 193 s each on one H200.", "PBEsol search for the perfect crystal's volume, in the DFT code (2 atoms): 7 s on 8 vCPUs (AMD EPYC).", "PBEsol single points on r²SCAN's structures, in the DFT code, 2 runs (265 atoms): 2,095 to 2,423 s each on 32 vCPUs (AMD EPYC).", "RPBE search for the perfect crystal's volume, in the DFT code (2 atoms): 9 s on 8 vCPUs (AMD EPYC).", "RPBE single points on r²SCAN's structures, in the DFT code, 2 runs (265 atoms): 2,080 to 2,530 s each on 32 vCPUs (AMD EPYC)."]}